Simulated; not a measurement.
{"formula": "Pd7GaP2", "space_group": "I4/mmm", "property": "Bader charges", "method": {"name": "r²SCAN, with Bader's analysis of the density", "program": "our DFT code", "known_error": "In our tests on over 100 crystals, our DFT code's and VASP's mean charges of an element differed by 0.01 e in the median, and by about 0.3 e at most, in perchlorates, where our DFT code's match a calculation with all the electrons."}, "notes": ["Sites are numbered by element in the order of the structure's list, and are given only where an element's atoms differ by 0.05 e or more.", "A Bader charge is not an oxidation state: in a salt it's usually smaller, and in an alloy it also counts how the atoms share the space.", "Our own script averages the atoms' charges, and gives any maximum of the density on a bond between two like atoms of a non-metal or metalloid to those atoms.", "Electrons between the atoms, as in an electride, count as an atom's unless the density has a maximum there."], "values": {"mean_charges_e": {"Pd": -0.1, "Ga": 0.66, "P": 0.02}, "charges_of_unlike_sites_e": {"Pd1": -0.28, "Pd2": 0.05, "Pd3": -0.13}, "mean_basin_volumes_Å3": {"Pd": 15.9, "Ga": 12.5, "P": 12.7}}, "structure": {"cell": {"a": 3.929, "c": 19.37}, "sites": [["Pd", "2a", 0, 0, 0], ["Pd", "4d", 0, 0.5, 0.25], ["Pd", "8g", 0, 0.5, 0.1023], ["Ga", "2b", 0, 0, 0.5], ["P", "4e", 0, 0, 0.171]], "relaxed_in": "r²SCAN", "starting_structure": "a guess, made by putting other elements into a known structure and scaling its cell"}, "ground_state": {"method": "r²SCAN", "program": "our DFT code", "energy_above_hull_meV_per_atom": 29, "magnetic_order": "none"}, "run_times": {"this_property": ["Our DFT code, r²SCAN single point with Bader charges (10 atoms, 675 k-points): 26 s on 4 vCPUs (AMD EPYC)."]}}